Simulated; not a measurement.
{"formula": "FrLuF4", "space_group": "C2/c", "property": "Bader charges", "method": {"name": "r²SCAN, with Bader's analysis of the density", "program": "our DFT code", "known_error": "In our tests on over 100 crystals, our DFT code's and VASP's mean charges of an element differed by 0.01 e in the median, and by about 0.3 e at most, in perchlorates, where our DFT code's match a calculation with all the electrons."}, "notes": ["A Bader charge is not an oxidation state: in a salt it's usually smaller, and in an alloy it also counts how the atoms share the space.", "Our own script averages the atoms' charges, and gives any maximum of the density on a bond between two like atoms of a non-metal or metalloid to those atoms.", "The values leave out spin–orbit coupling.", "The remaining notes are on the crystal's structure and ground state.", "Nearly all the compounds of Fr from which the hull is built are copies of like elements' compounds, so a missing competing phase is likelier than usual.", "r²SCAN puts Lu's filled 4f levels above fluorine's 2p band, so a fluoride's gap can be too narrow in r²SCAN. In our tests two Lu fluorides' gaps lay 1.2 to 1.3 eV under those with Y in place of Lu, against 0.2 to 0.3 in HSE06.", "The gap of a halide in r²SCAN is typically 25 to 35% too narrow, by our tests.", "With spin–orbit coupling a gap in r²SCAN is usually too narrow, so it needn't be nearer the real one than the gap without."], "values": {"mean_charges_e": {"Fr": 0.95, "Lu": 2.33, "F": -0.82}, "mean_basin_volumes_Å3": {"Fr": 41.9, "Lu": 12.5, "F": 18.3}}, "structure": {"cell": {"a": 8.771, "b": 12.803, "c": 5.651, "beta": 123.09}, "sites": [["Fr", "4e", 0, 0.1414, 0.25], ["Lu", "4e", 0, 0.5833, 0.25], ["F", "8f", 0.1502, 0.307, 0.6996], ["F", "8f", 0.1643, 0.4636, 0.1865]], "relaxed_in": "r²SCAN", "starting_structure": "a guess, made by putting other elements into another crystal's structure, with its cell estimated from like compounds, by learned potentials and a fit to DFT's volumes"}, "ground_state": {"method": "r²SCAN", "program": "our DFT code", "energy_above_hull_meV_per_atom": 72, "magnetic_order": "none"}, "notes_on_the_results": {"notes": ["The basins leave out 4% of the cell, where the density is under 0.001 electrons per bohr³."]}, "run_times": {"this_property": ["Our DFT code, r²SCAN single point with Bader charges (12 atoms, 147 k-points): 53 s on 4 vCPUs (Intel Xeon)."]}}